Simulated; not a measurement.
{"reaction": "HfF4 + GeH2 → Hf(GeH2F)F3", "what": "Insertion in the gas: GeH2 inserts into the Hf–F bond.", "about": "One reaction of two uncharged molecules in the gas. The first is a precursor for atomic layer or chemical vapour deposition, a fragment of one or the product of its earlier exchanges, and the other a co-reactant, etchant, by-product or radical that it may meet. Such reactions run where doses overlap, and are only analogues of those on a surface. The reaction was listed by rule, so the same pair may react faster in another way, and its molecules may never have been made. Each is taken as a monomer, though some, such as BH3 and many of Al's, dimerise. Formulas show which atoms are joined, and no multiple bonds.", "method": {"program": "PySCF 2.15.1, in Gaussian basis sets with density fitting. Elements beyond Kr have scalar-relativistic core potentials, and lighter ones no relativity.", "search": "The learned potential OrbMol-v2 searched each molecule's shapes, conformers and spins. It sought the path from random guesses with the bonds half made, and by drawing the free molecules together, and followed each saddle down on both sides. Isomers of one complex are taken to interconvert freely.", "structures": "The lowest few forms of each molecule and the lowest path's saddles were relaxed in ωB97X-D3(BJ), in def2-TZVP with def2-SVP on C and H. So were that path's intermediates, and the reactants' complex and the deepest one where the potential binds them by over 34 kJ/mol, in one whole spin. That functional also gave the harmonic vibrations (by finite differences), the dipoles, the Mayer bond orders and the Hirshfeld charges, whose free atoms are spherical, spin-restricted Hartree–Fock ones.", "energies": "Single points on those structures in def2-TZVPD, with no counterpoise correction. ωB97M-V is the main method, and each molecule has the spin that is lowest in it. Open shells are unrestricted, and so is a singlet saddle, pair's complex or molecule with a partly filled d shell, where ωB97X-D3(BJ) finds that lower. Those states were tested for stability only in that functional, from which the others start. The d⁰ molecules of Cr, Ru and Os were tested too, unless a doubt says otherwise, but are taken as open shells only where all four functionals prefer that by 8 kJ/mol or more, since exact exchange favours it. Other singlet molecules are restricted and untested. r²SCAN has no exact exchange, and usually puts barriers too low. Spin–orbit coupling is left out, but for the levels of free O, OH and halogen atoms, which are from separate first-order PBE0 runs in our DFT code.", "CCSD(T)": "On restricted Hartree–Fock orbitals with a frozen core, in def2-TZVPP, plus MP2's change on going to def2-QZVPP. It isn't extrapolated to a complete basis. Transition metals' outer s and p shells, and the d shells of Ga to Br and In to I, are correlated in these valence bases with no counterpoise correction, which overbinds their saddles and complexes (by up to 26 kJ/mol, or 39%, in a few tests in MP2).", "thermal_terms": "Ideal gases at 1 bar, of rigid rotors with unscaled harmonic vibrations, each in one conformer. The entropy of modes under about 100 cm⁻¹ is damped by Grimme's formula. All the methods share these terms.", "rates": "Transition-state theory from the free reactants over each saddle, with Eckart's tunnelling. That is in series with their meeting, as hard spheres 5 Å across, and with the products' parting, by detailed balance with such a meeting (or for a single product, with its falling apart at kT/h). They're forward rates, in the limit of high pressure, with any complex in a steady state. An error of 10 kJ/mol changes one eightfold at 300 °C. The shared entropies' error can be tenfold too, and isn't in the spread."}, "known_errors": ["Against measurements on small molecules, ωB97M-V missed three of our five marks. Its reaction enthalpies are off by 7 kJ/mol on average (8%) in 27 cases with no transition metal, which passed, and by 20 (24%) in 14 with one, which missed. Its 16 rates of abstraction are off threefold on average, which passed. Its 12 other rates are off twentyfold, and their changes between like cases by 106%, which missed. The worst are its only two of transition metals: Ti(NMe2)4 with NH3 is ten million times too slow, for no known reason, and Fe(CO)4 with H2, which changes spin, 20,000 times too fast. Its 20 activation energies are off by 7 kJ/mol (42%), which missed. In that order CCSD(T), which lacks that Ti case, is off by 6%, 16%, elevenfold, eightfold and 21%. Four more cases have no calculated rate. Nearly all the rates are of silanes and germanes, and none is of Mo, W, Ru, Rh or Ir, nor of an exchange between centres, a silylation, an addition to an oxo or a transfer of O.", "In 47 random cases with a rate, most of them small, a separate search from other random starts gave one over ten times higher in 1 (2%), by 300,000 times, and over ten times lower in 2.", "DFT refines only the potential's lowest saddle for a stage, unless that fails. "], "molecules": {"HfF4": {"spin": "singlet", "reacting_bonds": ["Hf–F 1.90 Å, order 0.98"], "charges_e": ["Hf +1.07"], "dipole_D": 0.01, "symmetry_number": 12}, "GeH2": {"spin": "singlet", "dipole_D": 0.05, "symmetry_number": 2}, "Hf(GeH2F)F3": {"spin": "singlet", "reacting_bonds": ["Hf–Ge 2.71 Å, order 0.63", "Ge–F 1.99 Å, order 0.45"], "charges_e": ["Hf +0.85", "Ge +0.25"], "dipole_D": 2.88, "symmetry_number": 1}}, "the_parted_bond_in_the_product": "Hf–F 2.14 Å, order 0.45", "reaction_enthalpy_at_298_K_kJ_mol": {"ωB97M-V": -55.6, "PW6B95-D3(BJ)": -59.4, "PBE0-D3(BJ)": -63.6, "r²SCAN-D4": -72.4, "CCSD(T)": -58.2, "range": "16.8 kJ/mol, 27% of their mean size", "signs": "agree"}, "of_which_zero_point_kJ_mol": 12.3, "reaction_entropy_at_298_K_J_mol_K": -137.8, "ωB97M-V_reaction_free_energy_at_1_bar_kJ_mol": {"100 °C": -3.6, "200 °C": 10.8, "300 °C": 25.1, "400 °C": 39.3}, "paths": [{"whole_spin": "singlet", "tries": 64, "path": "The lowest found. A lower one may exist.", "stages": [{"no_barrier": "On the potential the free reactants can fall together into the product with no barrier. ωB97X-D3(BJ) single points at 23 places on that approach, from +0 to -96 kJ/mol over those molecules in their lowest spins, show none over 4 kJ/mol, though one between two of them wouldn't show, and that functional and basis tend to bind more than ωB97M-V does."}]}], "rates": {"no_saddle": "The methods enter only by the reaction's free energy, so their agreement says nothing of the rate's error.", "°C": [100, 200, 300, 400], "log10_rate_constant_cm3_per_molecule_and_s": {"ωB97M-V": [-9.5, -9.5, -9.5, -9.5], "PW6B95-D3(BJ)": [-9.5, -9.5, -9.5, -9.5], "PBE0-D3(BJ)": [-9.5, -9.5, -9.4, -9.4], "r²SCAN-D4": [-9.5, -9.5, -9.4, -9.4], "CCSD(T)": [-9.5, -9.5, -9.5, -9.5], "range": [0.0, 0.0, 0.1, 0.1]}, "ωB97M-V_log10_chance_per_collision": [0.0, 0.0, 0.0, -0.1], "ωB97M-V_limited_at_300_°C_by": "the reactants' meeting, so this is only a ceiling, and the need to line up can make the real rate far lower"}, "doubts": ["A single product has to lose its energy in collisions, so at a reactor's low pressure the rate can be far lower, or the product may fall apart in another way."], "notes_on_the_results": {"doubts": ["In the product the parted bond is only 0.24 Å longer than it was, so some of it remains, as a bridge or as in a σ complex."]}, "run_times": ["search over shapes, conformers and spins, with the learned potential OrbMol-v2, 3 runs (3 to 8 atoms): 9 to 26 s each on 4 vCPUs (AMD EPYC, Intel Xeon).", "ωB97X-D3(BJ) relaxations and vibrations, and single points in four functionals, in PySCF, 2 runs (5 to 8 atoms): 80 to 423 s each on 8 vCPUs (AMD EPYC).", "ωB97X-D3(BJ) relaxations and vibrations, and single points in four functionals, in PySCF (3 atoms): 19 s on 4 vCPUs (AMD EPYC).", "search for a reaction's path, with the learned potential OrbMol-v2 (8 atoms): 169 s on 16 vCPUs (AMD EPYC).", "ωB97X-D3(BJ) single points along a path, in PySCF (8 atoms): 159 s on 8 vCPUs (AMD EPYC).", "CCSD(T) in a triple-zeta basis, and MP2 in that and a quadruple-zeta one, in PySCF (5 atoms): 209 s on 8 vCPUs (AMD EPYC).", "CCSD(T) in a triple-zeta basis, and MP2 in that and a quadruple-zeta one, in PySCF (3 atoms): 7 s on 4 vCPUs (AMD EPYC).", "CCSD(T) in a triple-zeta basis, and MP2 in that and a quadruple-zeta one, in PySCF (8 atoms): 904 s on 16 vCPUs (AMD EPYC)."]}